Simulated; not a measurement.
{"material": "I4₁md TaP(001) on Fm-3m GeTe(100)", "family": "metals on semiconductors and insulators", "design": {"substrate": "GeTe Fm-3m", "film": "TaP", "fit": 1}, "method": "One abrupt interface between two stoichiometric slabs in vacuum, at 0 K, with the film strained to the substrate. The bulk runs that line the slabs up are on that build too, but HSE06's edges are from an earlier one, and keep the places that they have there against the middle of r²SCAN+rVV10's gap. Indices are on the axes of each space group's standard setting. Each crystal was relaxed beforehand in r²SCAN+rVV10 in VASP. The learned potential PET-MAD ranked its faces and endings, and with D3 chose the arrangement, and but for magnetic metals and some other magnets set the film's thinning and inner displacements and each slab's far face, which DFT holds as they are. On earlier builds of our DFT code (PAW, 480 eV, dipole correction), r²SCAN+rVV10 first relaxed up to 6 Å on each side of the interface, and the same atoms of each slab alone, for up to three pairs of endings. The reported pair is the one that then had the highest work of separation less the cost of its two cuts, which is the potential's less what the bare slabs gain in DFT. The (001) of TaP is cut with its metal outermost. Wherever its bare slab's outer plane isn't yet wholly of P, the method starts that slab again with its outer bilayer slid and turned over, so that each Ta lies over an atom of P in the next bilayer, and each P over one of Ta. The film is then joined to the substrate again. PET-MAD, with D3, tries 48 placings of the two relaxed slabs as rigid bodies, and r²SCAN+rVV10 relaxes the best. That cell ends 0.78 J/m² above the first, so the first is reported. In the reported joined cell, TaP's outer plane is still wholly of Ta. The other bare slab is the search's own, and may not be its lowest. Band edges are those of the unstrained bulk crystals in HSE06, plus any spin–orbit shift, lined up by the atoms' potentials in each slab's middle, and followed to the interface along any field there. The spin–orbit shifts of GeTe are HSE06's own, on that build. They're how far the whole zone's edges move, against the mean potential, when the coupling is turned on.", "check_against_measurements": {"summary": "The barriers were compared with published measurements on 249 pairs, whatever face was measured and with a pair's two barriers related by its measured gap, and were 0.45 eV off for electrons and 0.53 for holes (root mean square), with the largest misses on wide gaps. Their differences between two substrates under one metal beat predicting none, though for electrons only narrowly without the gaps of over 5 eV, but those between two metals on one substrate didn't: they were 0.44 eV off against 0.38, though 70% of those measured at 0.2 eV or more had the right sign. The works were compared with those of 62 pairs, mostly from liquid drops on ceramics or glass and then raised by 28% (the median by which the solid metals' calculated surface energies exceed their liquids' measured surface tensions), and were 0.76 J/m² too high on average, most of all on nitrides, SiC and diamond, and their differences were worse than predicting none (1.04 against 0.54 J/m²). The dipole is unchecked. Where two metals' barriers were calculated to differ by 0.65 eV or more, the measured difference was typically a third of that, so a ranking of metals is the calculation's, and may not hold in real contacts. The 25 electron barriers that were calculated at 0.6 eV or less, with 1.5 eV or more for holes, were 0.5 eV too low on average. About a fifth of the library was added after this comparison: most of its magnets, ordered alloys and semimetals, every crystal of over 24 atoms, and those with Pr, Nd or a noble gas. Eleven electron barriers with those metals, seven of them Cr's, were then 0.77 eV off, or 0.43 without Cr on BN, which was 2.2 eV too low. Three more were stopped unfinished.", "properties": {"electron barrier": {"bar": "missed, with an error in a change of substrate of 0.63 eV, against a bar of 0.40 and 1.31 for predicting no change", "least_change_taken_as_resolved": "0.65 eV"}, "hole barrier": {"bar": "missed, with an error in a change of substrate of 0.80 eV, against a bar of 0.40 and 1.71 for predicting no change", "least_change_taken_as_resolved": "0.8 eV"}}, "failed": {"a barrier's change between two metals on one substrate": "an error of 0.44 eV, against a bar of 0.40 and 0.38 for predicting no change", "work of separation": "an error in a change of 1.04 J/m², against a bar of 0.45 and 0.54 for predicting no change"}}, "known_limit": "Against measurements of liquid metals on crystals with a gap, this method's works of separation did worse than predicting no change. They are those of ideal, clean faces, and can be many times the measured ones, above all on diamond, SiC and nitrides. Our DFT code often warns that a k-mesh, which is shifted off Γ, lacks the crystal's symmetry. For 107 bulk crystals with that warning, the HSE06 gaps were within 0.1 eV of VASP's. Its effect on the slabs is untested.", "warnings": ["Nothing tests how far the two crystals would react in time, or whether this interface could be grown. Other faces, endings or oxygen contents can give very different values."], "caution": "Some of these results are doubtful; see the notes after them.", "substrate": {"formula": "GeTe", "space_group": "Fm-3m", "lattice_lengths_A": [5.945, 5.945, 5.945], "face": "(100)", "cells_in_the_ending": 1, "outer_planes_before_relaxing": "GeTe, GeTe at 3.0 Å", "on_the_relaxed_bare_face": "each element's outermost atom lies at a depth of 0.0 Å for Te and 0.2 Å for Ge", "hse06_gap_eV": 0.26, "r2scan_rvv10_gap_without_spin_orbit_coupling_eV": 0.12, "spin_orbit_coupling_included": true, "bare_ionisation_energy_eV": 4.31, "bare_electron_affinity_eV": 4.05}, "film": {"formula": "TaP", "space_group": "I4_1md", "lattice_lengths_A": [3.318, 3.318, 11.35], "face": "(001)", "cells_in_the_ending": 1, "outer_planes_before_relaxing": "Ta, P at 0.9 Å, Ta at 2.8 Å", "on_the_relaxed_bare_face": "each element's outermost atom lies at a depth of 0.0 Å for P and 0.9 Å for Ta", "note": "The lattice lengths are the unstrained crystal's, and the bare levels the strained film's.", "bare_work_function_eV": 4.44}, "fit": "8 cells of TaP(001) on 5 of GeTe(100), with [110] along [01-3], in 88.3 Å² and 160 atoms; the film is strained by +0.2% and +0.2% in the plane and +0.0% along its normal", "values": {"electron_barrier_eV": 0.2, "hole_barrier_eV": 0.06, "work_of_separation_J_per_m2": 1.32, "shortest_distance_across_A": 2.46, "interface_dipole_eV": 0.2}, "standard_errors": {"electron_barrier_eV": 0.2, "hole_barrier_eV": 0.2, "interface_dipole_eV": 0.2}, "definitions": {"electron_barrier_eV": "The substrate's conduction edge less the Fermi level.", "hole_barrier_eV": "The Fermi level less the substrate's valence edge.", "work_of_separation_J_per_m2": "The energy to part the interface into two relaxed slabs, with the film still strained.", "shortest_distance_across_A": "The shortest distance between an atom of the substrate and one of the film.", "interface_dipole_eV": "How far joining raises the film's levels against the substrate's, from where a common vacuum level puts them.", "standard_errors": "Rough allowances for tied endings, a field in a slab, charge in r²SCAN's bands or a semimetal's gap on the k-mesh. They aren't statistical, and leave out the method's own error."}, "search": ["the learned potential PET-MAD, with D3's dispersion, relaxed 32 placings, and has a work of separation of 3.07 J/m² for this one, against its own bare slabs", "GeTe ends, before relaxing and in one cell of its face, in GeTe, GeTe at 3.0 Å", "TaP ends, before relaxing and in one cell of its face, in Ta, P at 0.9 Å, Ta at 2.8 Å"], "other_endings": [], "bonding": "shortest distance across 2.46 Å (P–Ge, the film's atom first); contacts within 1.17 times their covalent radii and 0.7 Å of both atoms' shortest: P–Ge 1.1 per nm² at 2.46 Å, Ta–Ge 13.6 per nm² at 2.73–2.78 Å, Ta–Te 13.6 per nm² at 2.88–2.97 Å", "structure": {"cell_A": [[4.204, 8.407, 0.0], [-8.407, 4.204, 0.0], [0.0, 0.0, 50.4]], "symbols": "Ge Te Ge Te Ge Te Ge Te Ge Te Ge Te Ge Te Ge Te Ge Te Ge Te Ge Te Ge Te Ge Te Ge Te Ge Te Ge Te Ge Te Ge Te Ge Te Ge Te Ge Te Ge Te Ge Te Ge Te Ge Te Ge Te Ge Te Ge Te Ge Te Ge Te Ge Te Ge Te Ge Te Ge Te Ge Te Ge Te Ge Te Ge Te Ge Te Ge Te P Ta P Ta P Ta P Ta P Ta P Ta P Ta P Ta P Ta P Ta P Ta P Ta P Ta P Ta P Ta P Ta P Ta P Ta P Ta P Ta P Ta P Ta P Ta P Ta P Ta P Ta P Ta P Ta P Ta P Ta P Ta P Ta P Ta P Ta P Ta P Ta P Ta P Ta P Ta P Ta", "substrate_atoms": 80, "positions_from_the_learned_potential_A": [[-2.1, 6.47, 7.67], [-4.2, 4.08, 7.5], [-4.21, 4.3, 10.34], [-2.1, 6.2, 10.46], [-2.1, 6.31, 13.48], [-4.2, 4.2, 13.48], [-4.2, 4.2, 16.45], [-2.1, 6.31, 16.45], [-2.1, 6.31, 19.42], [-4.2, 4.2, 19.42], [-4.2, 4.2, 22.4], [-2.1, 6.31, 22.4], [-2.13, 6.48, 25.2], [-4.21, 4.16, 25.29], [-4.29, 4.86, 28.58], [-1.73, 5.8, 28.31], [-2.1, 10.68, 7.67], [-4.2, 8.29, 7.5], [-4.21, 8.5, 10.34], [-2.1, 10.41, 10.46], [-2.1, 10.51, 13.48], [-4.2, 8.41, 13.48], [-4.2, 8.41, 16.45], [-2.1, 10.51, 16.45], [-2.1, 10.51, 19.42], [-4.2, 8.41, 19.42], [-4.2, 8.41, 22.4], [-2.1, 10.51, 22.4], [-2.1, 10.67, 25.19], [-4.21, 8.32, 25.69], [-4.24, 8.38, 29.18], [-1.66, 10.89, 28.3], [-6.3, 6.47, 7.67], [-4.2, 12.49, 7.5], [-0.0, 0.09, 10.34], [-6.3, 6.2, 10.46], [-6.31, 6.31, 13.48], [0.0, 0.0, 13.48], [0.0, 0.0, 16.45], [-6.31, 6.31, 16.45], [-6.31, 6.31, 19.42], [0.0, 0.0, 19.42], [0.0, 0.0, 22.4], [-6.31, 6.31, 22.4], [-6.28, 6.47, 25.21], [-4.2, 12.51, 25.31], [-4.18, 11.9, 28.6], [-6.81, 5.87, 28.3], [2.1, 6.47, 7.67], [0.0, 4.08, 7.5], [-0.0, 4.3, 10.34], [2.1, 6.2, 10.46], [2.1, 6.31, 13.48], [0.0, 4.2, 13.48], [0.0, 4.2, 16.45], [2.1, 6.31, 16.45], [2.1, 6.31, 19.42], [0.0, 4.2, 19.42], [0.0, 4.2, 22.4], [2.1, 6.31, 22.4], [2.08, 6.47, 25.18], [0.03, 4.15, 25.31], [0.66, 4.23, 28.58], [1.67, 6.76, 28.32], [-2.1, 2.27, 7.67], [0.0, 8.29, 7.5], [-0.0, 8.5, 10.34], [-2.1, 2.0, 10.46], [-2.1, 2.1, 13.48], [0.0, 8.41, 13.48], [0.0, 8.41, 16.45], [-2.1, 2.1, 16.45], [-2.1, 2.1, 19.42], [0.0, 8.41, 19.42], [0.0, 8.41, 22.4], [-2.1, 2.1, 22.4], [-2.09, 2.3, 25.29], [-0.04, 8.34, 25.29], [-0.72, 8.34, 28.58], [-2.13, 2.08, 28.78], [3.13, 7.33, 42.9], [1.03, 8.38, 41.99], [2.6, 8.91, 40.05], [1.55, 6.81, 39.08], [1.02, 8.38, 37.21], [3.12, 7.33, 36.27], [1.53, 6.8, 34.38], [2.6, 8.89, 33.49], [3.15, 7.35, 31.57], [-3.18, 10.47, 30.68], [1.03, 3.12, 42.9], [-1.07, 4.18, 41.99], [0.5, 4.7, 40.05], [-0.55, 2.6, 39.08], [-1.08, 4.18, 37.21], [1.02, 3.13, 36.27], [-0.55, 2.61, 34.38], [0.5, 4.71, 33.43], [1.0, 3.14, 31.54], [-5.29, 6.3, 30.68], [-4.23, 8.38, 42.9], [2.08, 5.23, 41.99], [-4.75, 9.96, 40.05], [-5.8, 7.86, 39.08], [2.07, 5.23, 37.21], [-4.23, 8.38, 36.27], [-5.81, 7.86, 34.38], [-4.77, 9.98, 33.48], [-4.24, 8.38, 31.65], [-2.15, 7.32, 30.69], [-1.07, 9.43, 42.9], [-3.17, 10.48, 41.99], [-1.6, 11.01, 40.05], [-2.65, 8.91, 39.08], [-3.18, 10.49, 37.21], [-1.08, 9.43, 36.27], [-2.65, 8.91, 34.38], [-1.6, 11.01, 33.43], [-1.06, 9.42, 31.54], [1.06, 8.4, 30.63], [-6.33, 4.18, 42.9], [-0.02, 1.02, 41.99], [-6.85, 5.76, 40.05], [-3.7, 12.06, 39.08], [-0.03, 1.03, 37.21], [-6.33, 4.18, 36.27], [-3.7, 12.07, 34.38], [-6.86, 5.76, 33.43], [-6.34, 4.18, 31.53], [-4.2, 3.11, 30.63], [-3.18, 5.23, 42.9], [-5.27, 6.28, 41.99], [-3.7, 6.81, 40.05], [-4.75, 4.71, 39.08], [-5.28, 6.28, 37.21], [-3.18, 5.23, 36.27], [-4.77, 4.7, 34.38], [-3.7, 6.79, 33.48], [-3.21, 5.21, 31.56], [-1.12, 4.16, 30.63], [-0.02, 6.28, 42.9], [-2.12, 7.33, 41.99], [-0.55, 7.86, 40.05], [-1.6, 5.76, 39.08], [-2.13, 7.33, 37.21], [-0.03, 6.28, 36.27], [-1.59, 5.77, 34.38], [-0.55, 7.86, 33.43], [-0.03, 6.28, 31.53], [2.09, 5.24, 30.69], [-2.12, 2.07, 42.9], [-4.22, 3.12, 41.99], [-2.65, 3.65, 40.05], [0.5, 9.96, 39.08], [-4.23, 3.13, 37.21], [-2.13, 2.08, 36.27], [0.49, 9.96, 34.38], [-2.66, 3.68, 33.49], [-2.14, 2.08, 31.69], [-0.06, 1.05, 30.63]], "relaxed_positions_A": [[-2.1, 6.47, 7.67], [-4.2, 4.08, 7.5], [-4.21, 4.3, 10.34], [-2.1, 6.2, 10.46], [-2.1, 6.31, 13.48], [-4.2, 4.2, 13.48], [-4.2, 4.2, 16.45], [-2.1, 6.31, 16.45], [-2.1, 6.31, 19.42], [-4.2, 4.2, 19.42], [-4.2, 4.2, 22.4], [-2.1, 6.31, 22.4], [-2.11, 6.49, 25.23], [-4.2, 4.2, 25.27], [-4.31, 4.88, 28.62], [-1.71, 5.8, 28.37], [-2.1, 10.68, 7.67], [-4.2, 8.29, 7.5], [-4.21, 8.5, 10.34], [-2.1, 10.41, 10.46], [-2.1, 10.51, 13.48], [-4.2, 8.41, 13.48], [-4.2, 8.41, 16.45], [-2.1, 10.51, 16.45], [-2.1, 10.51, 19.42], [-4.2, 8.41, 19.42], [-4.2, 8.41, 22.4], [-2.1, 10.51, 22.4], [-2.09, 10.69, 25.22], [-4.22, 8.37, 25.67], [-4.23, 8.39, 29.26], [-1.63, 10.93, 28.35], [-6.3, 6.47, 7.67], [-4.2, 12.49, 7.5], [-0.0, 0.09, 10.34], [-6.3, 6.2, 10.46], [-6.31, 6.31, 13.48], [0.0, 0.0, 13.48], [0.0, 0.0, 16.45], [-6.31, 6.31, 16.45], [-6.31, 6.31, 19.42], [0.0, 0.0, 19.42], [0.0, 0.0, 22.4], [-6.31, 6.31, 22.4], [-6.29, 6.47, 25.23], [-4.23, 12.57, 25.28], [-4.16, 11.91, 28.63], [-6.83, 5.85, 28.34], [2.1, 6.47, 7.67], [0.0, 4.08, 7.5], [-0.0, 4.3, 10.34], [2.1, 6.2, 10.46], [2.1, 6.31, 13.48], [0.0, 4.2, 13.48], [0.0, 4.2, 16.45], [2.1, 6.31, 16.45], [2.1, 6.31, 19.42], [0.0, 4.2, 19.42], [0.0, 4.2, 22.4], [2.1, 6.31, 22.4], [2.09, 6.48, 25.21], [0.01, 4.17, 25.29], [0.65, 4.25, 28.65], [1.65, 6.78, 28.37], [-2.1, 2.27, 7.67], [0.0, 8.29, 7.5], [-0.0, 8.5, 10.34], [-2.1, 2.0, 10.46], [-2.1, 2.1, 13.48], [0.0, 8.41, 13.48], [0.0, 8.41, 16.45], [-2.1, 2.1, 16.45], [-2.1, 2.1, 19.42], [0.0, 8.41, 19.42], [0.0, 8.41, 22.4], [-2.1, 2.1, 22.4], [-2.09, 2.27, 25.24], [-0.03, 8.41, 25.29], [-0.71, 8.33, 28.65], [-2.13, 2.09, 28.86], [3.13, 7.33, 43.0], [1.03, 8.38, 42.09], [2.6, 8.91, 40.15], [1.55, 6.81, 39.19], [1.02, 8.39, 37.31], [3.12, 7.34, 36.37], [1.54, 6.8, 34.48], [2.6, 8.9, 33.57], [3.15, 7.35, 31.64], [-3.16, 10.48, 30.75], [1.03, 3.13, 43.0], [-1.07, 4.18, 42.09], [0.5, 4.71, 40.15], [-0.55, 2.61, 39.19], [-1.08, 4.19, 37.31], [1.02, 3.13, 36.37], [-0.55, 2.61, 34.49], [0.49, 4.71, 33.52], [1.01, 3.14, 31.63], [-5.3, 6.3, 30.75], [-4.23, 8.38, 43.0], [2.08, 5.23, 42.09], [-4.75, 9.96, 40.15], [-5.8, 7.86, 39.19], [2.07, 5.24, 37.31], [-4.23, 8.39, 36.37], [-5.81, 7.86, 34.48], [-4.77, 9.98, 33.55], [-4.23, 8.39, 31.72], [-2.15, 7.34, 30.76], [-1.07, 9.44, 43.0], [-3.17, 10.49, 42.09], [-1.6, 11.02, 40.15], [-2.65, 8.91, 39.19], [-3.18, 10.49, 37.31], [-1.08, 9.44, 36.37], [-2.66, 8.92, 34.48], [-1.61, 11.02, 33.53], [-1.06, 9.43, 31.63], [1.06, 8.41, 30.72], [-6.33, 4.18, 43.0], [-0.02, 1.03, 42.09], [-6.85, 5.76, 40.15], [-3.7, 12.07, 39.19], [-0.03, 1.03, 37.31], [-6.33, 4.18, 36.37], [-3.7, 12.06, 34.48], [-6.86, 5.76, 33.53], [-6.34, 4.19, 31.62], [-4.21, 3.11, 30.71], [-3.18, 5.23, 43.0], [-5.27, 6.28, 42.09], [-3.7, 6.81, 40.15], [-4.75, 4.71, 39.19], [-5.28, 6.29, 37.31], [-3.18, 5.24, 36.37], [-4.77, 4.71, 34.48], [-3.7, 6.8, 33.55], [-3.21, 5.22, 31.64], [-1.12, 4.16, 30.72], [-0.02, 6.28, 43.0], [-2.12, 7.33, 42.09], [-0.55, 7.86, 40.15], [-1.6, 5.76, 39.19], [-2.13, 7.34, 37.31], [-0.03, 6.29, 36.37], [-1.6, 5.77, 34.48], [-0.55, 7.86, 33.51], [-0.03, 6.29, 31.61], [2.1, 5.24, 30.76], [-2.12, 2.08, 43.0], [-4.22, 3.13, 42.09], [-2.65, 3.66, 40.15], [0.5, 9.97, 39.19], [-4.23, 3.13, 37.31], [-2.13, 2.08, 36.37], [0.49, 9.96, 34.49], [-2.66, 3.68, 33.57], [-2.13, 2.08, 31.76], [-0.05, 1.06, 30.71]], "largest_force_eV_per_A": 0.064}, "notes_on_the_results": {"warnings": ["Spin–orbit coupling may close or invert GeTe's gap, so its edges may be out by a few tenths of an eV.", "The Fermi level has reached r²SCAN's own valence band, whose carriers hold it back, so the barriers are less sure. The edges are read just behind the relaxed atoms.", "TaP has few states at its Fermi level, which its faces, strain or doping can therefore move, and it's calculated without spin–orbit coupling.", "Alone, the slab of TaP has rearranged, moving an atom of Ta by 2.0 Å. Its bare levels are that slab's, and the work is measured against it.", "The new slab is one more start, and not a search of the face's reconstructions, and the second joined cell is one more placing. A lower joined cell would have a higher work, and could have another line-up and dipole. The comparison with measurements had each search's own bare slabs and joined cell, so it doesn't test a work that is found this way.", "The comparison with measurements had no search of the whole zone, and took every spin–orbit shift from r²SCAN, so it doesn't test how the edges of GeTe are found here."]}, "run_times": ["structure search with the learned potential PET-MAD and D3 (160 atoms): 241 s on 16 vCPUs (AMD EPYC).", "r²SCAN+rVV10 potentials and edges of a bulk crystal in our DFT code (2 atoms): 3 s on 16 vCPUs (AMD EPYC).", "HSE06 band edges of a bulk crystal in our DFT code (2 atoms): 5 s on 16 vCPUs (AMD EPYC).", "r²SCAN+rVV10 relaxation of a slab in our DFT code, 3 runs (80 to 160 atoms): 104 to 436 s each on 16 vCPUs (Intel Xeon).", "r²SCAN+rVV10 single point of a slab in our DFT code (160 atoms): 571 s on 60 vCPUs (Intel Xeon).", "r²SCAN+rVV10 single point of a slab in our DFT code, 2 runs (80 atoms): 67 to 153 s each on 16 vCPUs (Intel Xeon).", "r²SCAN+rVV10 single point of a slab in our DFT code, 3 runs (80 to 160 atoms): 61 to 338 s each on 16 vCPUs (AMD EPYC, Intel Xeon).", "r²SCAN+rVV10 single point of a slab in our DFT code, 2 runs (80 atoms): 41 to 86 s each on 8 vCPUs (AMD EPYC).", "potentials and band edges of a bulk crystal in our DFT code, in r²SCAN+rVV10 (2 atoms): 4 s on 16 vCPUs (AMD EPYC).", "r²SCAN+rVV10 relaxation of a slab in our DFT code (80 atoms): 172 s on 8 vCPUs (AMD EPYC).", "search of a film's placings with the learned potential PET-MAD and D3 (160 atoms): 129 s on 16 vCPUs (AMD EPYC).", "r²SCAN+rVV10 relaxation of a slab in our DFT code (160 atoms): 312 s on 16 vCPUs (AMD EPYC).", "HSE06 band edges of GeTe, at listed points and over the zone, in our DFT code (2 atoms): 10 s on 16 vCPUs (AMD EPYC).", "HSE06 band edges of GeTe over the zone, without and with spin–orbit coupling, each started from r²SCAN, in our DFT code (2 atoms): 27 s on 16 vCPUs (Intel Xeon)."]}